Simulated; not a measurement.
{"property": "how strain changes a point defect's energies", "host": "zircon-type HfSiO4", "formula": "HfSiO4", "defect": "Y on a site of Hf paired with a vacancy of O", "symbol": "Y_Hf–v_O", "method": "Plane-wave PAW DFT, in a supercell of 180 sites with one k-point away from Γ, Gaussian smearing of 0.01 eV and no symmetry, at 0 K and without vibrations, dispersion or spin–orbit coupling. Each charge starts from its own lowest site, structure and spin, which a search of many sites, rebonded shapes and random moves had found in r²SCAN and HSE06, without strain and with an older build. HSE06 relaxed the atoms to 0.005 eV/Å without strain, and to 0.01 at each strain of the series. DD-r²SCAN and r²SCAN each moved the atoms again, without strain. Each method has its own lattice and elastic constants, and its cutoff's middle is 510 eV in HSE06, 570 eV in DD-r²SCAN and 570 eV in r²SCAN. DD-r²SCAN is a dielectric-dependent global hybrid on r²SCAN, whose 26.9% of exact exchange is the inverse of r²SCAN's optical permittivity. Each relaxed cell was searched for lower electronic states, with an open shell's net spin held. A strained one starts from the unstrained structure and magnetic order, so another form may come lower under strain. Dipoles come from the stress less the perfect supercell's, averaged over the defect's own symmetry. Charged formation energies have Kumagai and Oba's correction, with r²SCAN's static permittivity and its slope in the strain. Their dipoles take the band edge's own slope, in place of the program's estimated offset.", "known_error": "Against measurements, and as a share of their mean size, HSE06 missed the volumes of 12 dopants in Si, Ge, GaAs and diamond by 20% on average, the pressure shifts of 16 levels in Si, Ge, GaAs and InP by 19%, and the traceless dipoles of 6 defects in Si and diamond by 26%, with every clear sign right. Most of those levels' shifts are largely the band's own. No other host was checked, and so no oxide or nitride.", "definitions": "Strain and stress are positive in tension. The conventional cell's a lies along x and its b in the plane of x and y, and tensors are listed as xx, yy, zz, yz, xz and xy. The elastic dipole is minus the formation energy's slope in the strain, with the atoms' chemical potentials fixed. The relaxation volume is that energy's slope in the pressure, where 1 Å³ is 6.24 meV/GPa. It's the crystal's change of volume at a fixed number of sites. An atom's listed neighbours are only its nearest, and may leave out bonds that are over about a tenth longer. So these volumes and the series leave out the new site that a vacancy's atom may take elsewhere, which its formation volume and enthalpy would include. A charged defect's values depend on where its electrons go, and have the Fermi level tied to the valence band's top unless they name the conduction band. Where a strain splits either edge, dipoles and slopes take its mean, while the series takes the highest valence state and the lowest conduction one. Under biaxial strain the crystal is a film on the named plane with a free face, and under uniaxial stress a bar along the named direction with free sides, both by linear elasticity. Slopes are for the printed orientation under each equivalent plane or direction. The series takes at each sign the one that lowers the energy most, as if the defect could turn. Each charge is oriented and turned by itself, so the difference of two charges' printed slopes needn't be a level's. The values hold only for the printed form and its copies under the host's symmetry. Any form on an unlike site or along an unlike bond wasn't strained, though it can lie close in energy and have slopes of the other sign.", "notes": ["At the charge -2: In the search this pair lay above its separated parts at every Fermi level, so it isn't bound, and would last only while they can't move.", "By the search it can also take the charge -3, at which it wasn't strained.", "All the methods share a supercell and k-point that needn't have the host's symmetry. Where an unpaired electron has nearly equal orbitals to choose from, that can pick one or turn the dipole."], "host_crystal": {"space_group": "I4_1/amd", "a_b_c_Å": {"HSE06": [6.591, 6.591, 5.958], "DD-r²SCAN": [6.552, 6.552, 5.937], "r²SCAN": [6.581, 6.581, 5.971]}, "volume_per_atom_Å3": {"HSE06": 10.78, "DD-r²SCAN": 10.62, "r²SCAN": 10.78}, "bulk_modulus_GPa": {"HSE06": 231, "DD-r²SCAN": 248, "r²SCAN": 235}, "elastic_constants_in_HSE06_GPa": {"C11": 438, "C12": 66, "C13": 155, "C33": 507, "C44": 116, "C66": 53}, "band_gap_eV": {"HSE06": 7.24, "DD-r²SCAN": 8.67, "r²SCAN": 5.99}, "gap_under_pressure_meV_per_GPa": {"HSE06": 24.6, "DD-r²SCAN": 24.3, "r²SCAN": 24.8}, "dipole_to_add_per_unit_charge_for_the_conduction_band_in_HSE06_eV": [5.8, 5.8, 5.3, 0.0, 0.0, 0.0]}, "states": [{"charge": 1, "net_spin_μB": 0, "structure_in_HSE06": {"point_group_within_0.1_Å": "m", "in_words": "One Y has 7 O at 2.14 to 2.37 Å and 2 Si at 2.98 to 2.99 Å, and lies on a site of Hf, which in the perfect crystal has 8 neighbours at a mean 2.19 Å. A site of O, which in the perfect crystal has 3 neighbours at a mean 2.00 Å, is empty, with 1 Y at 2.22 Å, 1 Hf at 2.41 Å and 1 Si at 2.48 Å from its middle. The host's other largest moves are Si by 0.86 Å and O by 0.76 Å.", "nearest_atoms_Å": ["Y 0.00 1.09 0.19", "O 0.01 3.20 -0.17", "O -2.17 0.93 0.60", "O 2.17 0.96 0.60", "O 1.25 0.96 -1.77", "O -0.02 2.23 2.21", "O -1.25 0.95 -1.77", "O -0.01 -0.31 2.10", "Hf 0.00 -2.40 1.84", "Si 0.00 -3.01 -1.77", "Si 0.00 1.01 -2.79", "Si -0.01 0.94 3.17", "O 0.00 -4.11 -3.12"]}, "Bader_charges_and_volumes_in_HSE06": "Y +2.31 e and 12.5 Å³; the perfect host's Hf +2.85 e and 9.4 Å³; the perfect host's O -1.54 e and 13.1 Å³; the perfect host's Si +3.30 e and 2.8 Å³", "elastic_dipole_eV": {"HSE06": [5.7, 16.2, 14.8, -4.1, 0.0, 0.0], "DD-r²SCAN": [6.4, 16.6, 15.0, -4.5, 0.0, 0.0], "r²SCAN": [6.2, 15.5, 14.2, -4.2, 0.0, 0.0]}, "relaxation_volume_Å3": {"HSE06": 8.2, "DD-r²SCAN": 7.9, "r²SCAN": 7.9}, "relaxation_volume_with_the_Fermi_level_at_the_conduction_band_Å3": {"HSE06": 12.1, "DD-r²SCAN": 11.8, "r²SCAN": 11.9}, "slopes_of_the_formation_energy": {"meV_per_%_of_biaxial_strain": {"(0 0 1)": {"HSE06": -128, "DD-r²SCAN": -138, "r²SCAN": -128}}, "meV_per_%_of_strain_under_uniaxial_stress": {"[1 0 0]": {"HSE06": -6, "DD-r²SCAN": -12, "r²SCAN": -12}, "[0 1 0]": {"HSE06": -116, "DD-r²SCAN": -119, "r²SCAN": -110}}}}, {"charge": -1, "net_spin_μB": 0, "structure_in_HSE06": {"point_group_within_0.1_Å": "m", "in_words": "One Y has 7 O at 2.22 to 2.38 Å and 2 Si at 2.98 to 3.01 Å, and lies on a site of Hf, which in the perfect crystal has 8 neighbours at a mean 2.19 Å. A site of O, which in the perfect crystal has 3 neighbours at a mean 2.00 Å, is empty, with 1 Si at 1.41 Å, 1 Y at 2.07 Å and 1 Hf at 2.29 Å from its middle.", "nearest_atoms_Å": ["Y 0.00 1.01 0.19", "Si 0.00 -2.05 -1.15", "O -2.18 1.04 0.61", "O 2.19 1.05 0.61", "O 0.00 3.22 -0.17", "Hf 0.00 -2.27 1.73", "O 0.00 -0.22 2.16", "O 1.26 1.05 -1.78", "O -1.26 1.05 -1.78", "O 0.00 2.29 2.21", "Si 0.00 1.06 -2.79", "Si 0.00 1.03 3.20"]}, "Bader_charges_and_volumes_in_HSE06": "Y +2.27 e and 11.8 Å³", "elastic_dipole_eV": {"HSE06": [8.2, 5.2, 6.8, -2.8, 0.0, 0.0], "DD-r²SCAN": [9.1, 5.6, 7.3, -3.0, 0.0, 0.0], "r²SCAN": [8.8, 5.3, 7.1, -3.0, 0.0, 0.0]}, "relaxation_volume_Å3": {"HSE06": 4.7, "DD-r²SCAN": 4.7, "r²SCAN": 4.8}, "relaxation_volume_with_the_Fermi_level_at_the_conduction_band_Å3": {"HSE06": 0.7, "DD-r²SCAN": 0.8, "r²SCAN": 0.8}, "slopes_of_the_formation_energy": {"meV_per_%_of_biaxial_strain": {"(0 0 1)": {"HSE06": -92, "DD-r²SCAN": -102, "r²SCAN": -97}}, "meV_per_%_of_strain_under_uniaxial_stress": {"[1 0 0]": {"HSE06": -60, "DD-r²SCAN": -67, "r²SCAN": -64}, "[0 1 0]": {"HSE06": -28, "DD-r²SCAN": -30, "r²SCAN": -28}}}}, {"charge": -2, "net_spin_μB": 1, "structure_in_HSE06": {"point_group_within_0.04_Å": "m", "in_words": "One Y has 6 O at 2.23 to 2.38 Å, 1 O at 2.55 Å and 3 Si at 2.95 to 3.07 Å, and lies 0.26 Å from a site of Hf, which in the perfect crystal has 8 neighbours at a mean 2.19 Å. A site of O, which in the perfect crystal has 3 neighbours at a mean 2.00 Å, is empty, with 1 Si at 1.35 Å, 1 Y at 1.87 Å and 1 Hf at 2.30 Å from its middle. The host's other largest moves are Si by 0.31 Å. The largest moments, in μB, are 0.39 on Hf, 0.16 on Si and 0.13 on Y.", "nearest_atoms_Å": ["Y 0.00 0.92 0.18", "Si 0.00 -1.84 -1.16", "O -2.18 1.14 0.62", "O 2.18 1.14 0.62", "Hf 0.00 -2.16 1.76", "O 0.00 -0.11 2.25", "O 0.00 3.27 -0.15", "O 1.28 1.21 -1.79", "O -1.28 1.21 -1.79", "O 0.00 2.41 2.25", "Si 0.00 1.15 -2.76", "Si 0.01 1.15 3.24"]}, "Bader_charges_and_volumes_in_HSE06": "Y +2.20 e and 12.2 Å³", "elastic_dipole_eV": {"HSE06": [12.1, 4.9, 15.6, -0.9, 0.0, 0.0], "DD-r²SCAN": [13.1, 5.4, 16.6, -0.9, 0.0, 0.0], "r²SCAN": [12.6, 5.3, 15.3, -1.2, 0.0, 0.0]}, "relaxation_volume_Å3": {"HSE06": 7.0, "DD-r²SCAN": 7.1, "r²SCAN": 7.1}, "relaxation_volume_with_the_Fermi_level_at_the_conduction_band_Å3": {"HSE06": -0.9, "DD-r²SCAN": -0.7, "r²SCAN": -0.9}, "slopes_of_the_formation_energy": {"meV_per_%_of_biaxial_strain": {"(0 0 1)": {"HSE06": -75, "DD-r²SCAN": -84, "r²SCAN": -84}}, "meV_per_%_of_strain_under_uniaxial_stress": {"[1 0 0]": {"HSE06": -73, "DD-r²SCAN": -80, "r²SCAN": -78}, "[0 1 0]": {"HSE06": 2, "DD-r²SCAN": 1, "r²SCAN": -1}}}}], "levels": [{"transition": "(+1/-1)", "above_the_valence_band_eV": {"HSE06": 3.67, "DD-r²SCAN": 4.4, "r²SCAN": 2.76}, "growth_of_its_distance_from_the_valence_band_meV_per_GPa": {"HSE06": -11, "DD-r²SCAN": -10, "r²SCAN": -10}, "growth_of_its_distance_from_the_conduction_band_meV_per_GPa": {"HSE06": 36, "DD-r²SCAN": 34, "r²SCAN": 34}}, {"transition": "(-1/-2)", "above_the_valence_band_eV": {"HSE06": 6.94, "DD-r²SCAN": 7.79, "r²SCAN": 5.99}, "growth_of_its_distance_from_the_valence_band_meV_per_GPa": {"HSE06": 14, "DD-r²SCAN": 14, "r²SCAN": 14}, "growth_of_its_distance_from_the_conduction_band_meV_per_GPa": {"HSE06": 10, "DD-r²SCAN": 10, "r²SCAN": 11}}], "agreement_of_the_methods": "Each of the defect's volumes and slopes has 3 methods. Of the 18 that aren't close to zero, they agree on every sign, and their range is a median 8% of the largest size. They agree on the order of the charges' volumes.", "series_in_HSE06": {"hydrostatic_pressure": {"volume_change_%": [-1.5, 0.0, 1.5], "pressure_GPa": [3.61, 0.0, -3.33], "band_gap_eV": [7.323, 7.238, 7.152], "charge_+1": {"change_in_formation_energy_meV": [169, 0, -182], "the_same_at_the_conduction_band_meV": [253, 0, -268], "mean_distance_from_Y_to_its_7_nearest_O_Å": [2.262, 2.274, 2.285], "mean_distance_from_an_empty_site_of_O_to_its_neighbours_Å": [2.346, 2.371, 2.395]}, "charge_-1": {"change_in_formation_energy_meV": [95, 0, -108], "mean_distance_from_Y_to_its_7_nearest_O_Å": [2.285, 2.296, 2.308], "mean_distance_from_an_empty_site_of_O_to_its_neighbours_Å": [1.905, 1.924, 1.943]}, "charge_-2": {"change_in_formation_energy_meV": [142, 0, -161], "mean_distance_from_Y_to_its_6_nearest_O_Å": [2.304, 2.317, 2.33], "mean_distance_from_an_empty_site_of_O_to_its_neighbours_Å": [1.821, 1.839, 1.858]}, "(+1/-1)_above_the_valence_band_eV": [3.632, 3.669, 3.706], "(-1/-2)_above_the_valence_band_eV": [6.988, 6.942, 6.888]}, "biaxial_strain_on_(0 0 1)": {"strain_%": [-2.0, -1.0, 0.0, 1.0, 2.0], "stress_GPa": [-9.11, -4.33, 0.0, 3.88, 7.31], "volume_change_per_unit_strain": 1.39, "band_gap_eV": [7.374, 7.32, 7.238, 7.15, 7.062], "rise_of_the_valence_top_beyond_its_mean_slope_meV": [-2, 1, 0, 5, 11], "charge_+1": {"change_in_formation_energy_meV": [221, 123, 0, -129, -263], "the_same_at_the_conduction_band_meV": [357, 204, 0, -217, -440], "mean_distance_from_Y_to_its_7_nearest_O_Å": [2.262, 2.267, 2.274, 2.28, 2.287], "mean_distance_from_an_empty_site_of_O_to_its_neighbours_Å": [2.33, 2.351, 2.371, 2.388, 2.405]}, "charge_-1": {"change_in_formation_energy_meV": [155, 84, 0, -103, -217], "mean_distance_from_Y_to_its_7_nearest_O_Å": [2.286, 2.291, 2.296, 2.302, 2.307], "mean_distance_from_an_empty_site_of_O_to_its_neighbours_Å": [1.893, 1.908, 1.924, 1.94, 1.956]}, "charge_-2": {"change_in_formation_energy_meV": [116, 63, 0, -94, -206], "mean_distance_from_Y_to_its_6_nearest_O_Å": [2.3, 2.309, 2.317, 2.324, 2.33], "mean_distance_from_an_empty_site_of_O_to_its_neighbours_Å": [1.814, 1.826, 1.839, 1.854, 1.871]}, "(+1/-1)_above_the_valence_band_eV": [3.636, 3.649, 3.669, 3.681, 3.692], "(-1/-2)_above_the_valence_band_eV": [6.902, 6.922, 6.942, 6.951, 6.953]}, "uniaxial_stress_along_[1 0 0]_unless_another_is_named": {"strain_%": [-1.0, 0.0, 1.0], "stress_GPa": [-4.05, 0.0, 3.74], "volume_change_per_unit_strain": 0.66, "band_gap_eV": [7.277, 7.238, 7.197], "charge_+1": {"direction": ["[1 0 0]", null, "[0 1 0]"], "change_in_formation_energy_meV": [5, 0, -124], "the_same_at_the_conduction_band_meV": [43, 0, -165], "mean_distance_from_Y_to_its_7_nearest_O_Å": [2.269, 2.274, 2.275], "mean_distance_from_an_empty_site_of_O_to_its_neighbours_Å": [2.38, 2.371, 2.397]}, "charge_-1": {"direction": ["[0 1 0]", null, "[1 0 0]"], "change_in_formation_energy_meV": [23, 0, -62], "mean_distance_from_Y_to_its_7_nearest_O_Å": [2.296, 2.296, 2.301], "mean_distance_from_an_empty_site_of_O_to_its_neighbours_Å": [1.907, 1.924, 1.922]}, "charge_-2": {"direction": ["[0 1 0]", null, "[1 0 0]"], "change_in_formation_energy_meV": [-10, 0, -80], "mean_distance_from_Y_to_its_6_nearest_O_Å": [2.316, 2.317, 2.323], "mean_distance_from_an_empty_site_of_O_to_its_neighbours_Å": [1.828, 1.839, 1.841]}, "(+1/-1)_above_the_valence_band_eV": [3.678, 3.669, 3.699], "(-1/-2)_above_the_valence_band_eV": [6.909, 6.942, 6.924]}}, "run_times": ["HSE06 relaxation and search for lower states of the perfect supercell, in the DFT code (180 atoms): 38 s on one H200.", "HSE06 relaxation and search for lower states, in the DFT code, 3 runs (179 atoms): 41 to 43 s each on one H100.", "HSE06 relaxations and searches for lower states under strain of the perfect supercell, in the DFT code, 4 runs (180 atoms): 69 to 143 s each on one H200.", "HSE06 relaxations and searches for lower states under strain, in the DFT code, 3 runs (179 atoms): 265 to 312 s each on one H100.", "DD-r²SCAN relaxation and search for lower states of the perfect supercell, in the DFT code (180 atoms): 55 s on one H200.", "DD-r²SCAN relaxation and search for lower states, in the DFT code, 3 runs (179 atoms): 65 to 69 s each on one H100.", "r²SCAN relaxation and search for lower states of the perfect supercell, in the DFT code (180 atoms): 201 s on 16 vCPUs (AMD EPYC).", "r²SCAN relaxation and search for lower states, in the DFT code, 3 runs (179 atoms): 251 to 553 s each on 16 vCPUs (AMD EPYC 9755)."]}